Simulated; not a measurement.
{"property": "local vibrational modes of a defect", "host": "4H-SiC", "formula": "SiC", "defect": "an interstitial C paired with an interstitial H", "symbol": "C_i–H_i", "charge": "-1", "space_group_of_the_host": "P6_3mc", "series": ["Local modes of an interstitial H paired with another defect, in 4H-SiC", "Local modes of C_i–H_i in 4H-SiC, by charge", "Local modes of C_i–H_i(-1) across hosts"], "method": "Every value is calculated by DFT, and not measured, in the plane-wave PAW program VASP 6.6.1, and is in the meta-GGA r²SCAN unless it's under another method's name. The cell has 96 sites, on the lattice of r²SCAN in our DFT code, with one mean-value k-point, a cutoff of 500 eV and the PAW files C_GW_new, H_GW and Si. Its charge has a uniform background, and its forces no correction for that. Each run began with a rough one in PBEsol, from neutral atoms, whose mismatch in charge can set off a BRMIX warning there. The form and spin that it starts from were the lowest at this charge in HSE06, in a search of many sites, shapes and spins in our DFT code, on an earlier build, in which this charge is stable for some Fermi levels. That leaves out states whose carrier spreads into the host's bands. Such a search misses a lower form in about 4% of cases. r²SCAN relaxed that start, and moved each light atom (H#2 and C#1) by ±0.02 Å along three axes. The other force constants began as the perfect supercell's in r²SCAN, with guessed springs for new bonds. Those that a local mode needs were then calculated, by further moves along it, until at least 95% of it lay along calculated moves. That analysis is by our own code. To compare methods, the screened hybrid HSE06 and the GGAs PBEsol and RPBE were each set to relax the defect in that cell, and to move it there along the highest of those modes, up to three (only the highest of a degenerate set), allowing for a small change in their shape. All keep that one lattice. Each method's own would change its values. A stretch's anharmonic levels solve Schrödinger's equation on r²SCAN's curve along that mode alone. That leaves out its coupling to bends, rotation and the neighbours' own motion, which matters most for H between two atoms or in a strong hydrogen bond. There is no dispersion term, spin–orbit coupling, temperature or zero-point expansion of the lattice.", "lab_check": "For modes of H, r²SCAN passed a check against 43 measured lines, mostly stretches, in Si, Ge, III–V and II–VI compounds and oxides. Taking the anharmonic fundamental where one is given, it was 3.3% off on average and 12% at worst, and its changes between defects in one host were 15% off, with the right sign in all 61 that were over 3%. Ten of those stretches have only a harmonic value, which was 5% too high on average. With the same anharmonic shifts, HSE06 was about 4% off (mostly too high), PBEsol 6% (mostly too low) and RPBE 3%. For modes of heavier atoms, r²SCAN passed a check against 45 measured lines in semiconductors, with none in an oxide. It found no mode for one. Its harmonic values of the rest were 2.0% off on average and 9% at worst, and its changes between defects in one host were 8% off, with the right sign in 269 of the 270 that were over 3%. HSE06 was about 2% off, and PBEsol and RPBE 3 to 4% too low. Over both H and heavier atoms, 45 isotope shifts were 4.6% off. Most of the measured lines were read in abstracts, reviews and tables, and no mode in a gap of the host's bands was among them.", "known_error": "In 95 defects in oxides, nitrides and other crystals with wide gaps, a cell of about twice this size changed local modes by 0.5% on average and 2.6% at most, but for one that relaxed otherwise. A 2×2×2 k-mesh changed those of about 120 defects by 0.2% on average and 3% at most. Harder PAW files at 950 eV changed 115 defects' modes by 0.5% on average and 7% at most. Moving every atom changed three defects' by at most 0.2%. A mode near a band's edge can count as local in one cell and not in another, and one can be missed if it's weakly localised, above all in a gap, or if it lies mostly on a displaced neighbour. Under 1,000 cm⁻¹ HSE06's values, which come from its forces, are now and then rough. ", "definitions": "A local mode here lies outside the perfect crystal's phonon bands (over 1% above their top, or in a gap and 2.5% clear of them), and has at least 30% of its kinetic energy on the light atoms and their neighbours. The defect's other atoms may have modes of their own, which are given apart, and only where they were calculated and lie over 2% above the bands. The point group is that of the atoms within about 3 Å of the defect, to 0.05 Å. Modes that it makes degenerate are given as one, at their mean, since the cell's shape and its k-points can split them, and can lower the point group too. Wavenumbers are harmonic unless they're called anharmonic, and are for each element's commonest isotope. Whether a mode shows in infrared absorption or Raman scattering isn't calculated. A light atom's force constants and own wavenumbers are with every other atom held, along its three principal axes, and aren't lines of a spectrum. Its quartiles are those of the wavenumbers among which its kinetic energy along that axis is shared once all atoms move. Inside the host's bands these are rough, since they rest mostly on the perfect crystal's force constants, and are no sharp lines. A small v is a vacancy.", "notes": ["The partly guessed force constants suggest a further mode above the host's bands, on the defect's other atoms. It wasn't calculated, and may be false."], "structure_in_r²SCAN": {"shape": "One H lies between the sites, with 1 C at 1.09 Å. One C lies 0.90 Å from a 4-fold site of C, with 1 H at 1.09 Å, 1 C at 1.46 Å and 2 Si at 1.73 to 1.84 Å. Those two atoms are 1.09 Å apart. Of the host's other atoms, these have drawn apart: C–Si from 1.88 to 2.85 Å.", "point_group": "C1", "atoms_Å": {"C#1": "0.000 0.000 0.000", "H#2": "0.546 0.405 -0.849", "C#3": "-1.413 -0.120 -0.352", "Si#4": "1.009 -1.255 0.620", "Si#5": "-0.850 1.552 0.507", "Si#6": "-1.010 -0.255 -2.109", "C#7": "0.706 2.510 -0.130"}, "largest_force_left_eV/Å": 0.006}, "electrons_in_r²SCAN": {"net_spin_μB": 0, "least_gap_within_one_spin_at_the_k_point_eV": 1.43, "energies_of_other_net_spins_above_it_unrelaxed_eV": {"2 μB": 1.5}}, "top_of_the_host's_phonon_bands_in_r²SCAN": "956 cm⁻¹, from the force constants of a perfect cell of 160 sites. Those lack the long-range field of the longest longitudinal optical waves, which may lie higher, or in a gap. Without that field a gap among the optical bands can also close, and a mode in it then isn't listed.", "local_modes": [{"r²SCAN_wavenumber_cm⁻¹": 2980, "degeneracy": 1, "lies": "212% above the host's phonon bands", "motion": "It mainly stretches C#1–H#2.", "shares_of_its_kinetic_energy": {"H#2": 0.93, "C#1": 0.07}, "moves_for_a_longest_of_1": {"C#1": "-0.04 -0.03 0.06", "H#2": "0.55 0.37 -0.75"}, "changes_of_bonds_with_those_moves": {"C#1–H#2": 1.08}, "direction_of_H#2's_move": "42° from the c axis", "isotopes_in_r²SCAN": [{"change": "D in place of H at H#2", "wavenumber_cm⁻¹": 2181, "shift_cm⁻¹": -798.6, "ratio_of_H's_to_D's": 1.366}, {"change": "¹³C in place of ¹²C at C#1", "wavenumber_cm⁻¹": 2972, "shift_cm⁻¹": -7.7}], "anharmonic_in_r²SCAN": {"fundamental_cm⁻¹": 2821, "change_from_the_harmonic_%": -5.3, "first_overtone_cm⁻¹": 5482, "fundamental_with_D_cm⁻¹": 2096, "ratio_of_H's_to_D's": 1.346, "change_in_C#1–H#2_in_Å_and_energy_in_eV": ["-0.280 2.259", "-0.140 0.405", "0.000 0.000", "0.140 0.225", "0.280 0.683", "0.420 1.189", "0.560 1.672"]}, "by_method_cm⁻¹": {"r²SCAN": 2980, "HSE06": 2992, "PBEsol": 2829, "RPBE": 2874}, "methods'_range_as_%_of_their_mean": 5.6}, {"r²SCAN_wavenumber_cm⁻¹": 1465, "degeneracy": 1, "lies": "53% above the host's phonon bands", "motion": "H#2 moves across its bond to C#1: a bend, or wag.", "shares_of_its_kinetic_energy": {"H#2": 0.89, "C#3": 0.07, "C#1": 0.04}, "moves_for_a_longest_of_1": {"C#1": "0.01 -0.04 0.05", "H#2": "-0.85 0.11 -0.52", "C#3": "0.06 0.03 -0.04"}, "direction_of_H#2's_move": "59° from the c axis", "isotopes_in_r²SCAN": [{"change": "D in place of H at H#2", "no_value": "It then mixes with other modes, or no longer counts as local."}, {"change": "¹³C in place of ¹²C at C#1", "wavenumber_cm⁻¹": 1463, "shift_cm⁻¹": -2.0}, {"change": "¹³C in place of ¹²C at C#3", "wavenumber_cm⁻¹": 1462, "shift_cm⁻¹": -3.2}], "by_method_cm⁻¹": {"r²SCAN": 1465, "HSE06": 1467, "PBEsol": 1382, "RPBE": 1413}, "methods'_range_as_%_of_their_mean": 6.0}, {"r²SCAN_wavenumber_cm⁻¹": 1352, "degeneracy": 1, "lies": "41% above the host's phonon bands", "motion": "C#1 moves to and fro between C#3 and Si#4, lengthening one distance as it shortens the other: an asymmetric stretch.", "shares_of_its_kinetic_energy": {"C#1": 0.56, "C#3": 0.38, "Si#4": 0.03}, "moves_for_a_longest_of_1": {"C#1": "0.90 -0.35 0.25", "H#2": "-0.19 0.23 -0.06", "C#3": "-0.78 -0.26 -0.05", "Si#4": "-0.07 0.11 -0.05", "Si#5": "-0.01 0.08 0.03"}, "changes_of_bonds_with_those_moves": {"C#1–C#3": 1.7, "C#1–Si#4": -1.01, "C#1–Si#5": 0.72}, "direction_of_C#1's_move": "75° from the c axis", "isotopes_in_r²SCAN": [{"change": "¹³C in place of ¹²C at C#1", "wavenumber_cm⁻¹": 1323, "shift_cm⁻¹": -29.1}, {"change": "¹³C in place of ¹²C at C#3", "wavenumber_cm⁻¹": 1333, "shift_cm⁻¹": -19.8}], "by_method_cm⁻¹": {"r²SCAN": 1352, "HSE06": 1368, "PBEsol": 1331, "RPBE": 1328}, "methods'_range_as_%_of_their_mean": 3.0}, {"r²SCAN_wavenumber_cm⁻¹": 1089, "degeneracy": 1, "lies": "14% above the host's phonon bands", "motion": "H#2 moves across its bond to C#1: a bend, or wag.", "shares_of_its_kinetic_energy": {"H#2": 0.85, "C#3": 0.04}, "moves_for_a_longest_of_1": {"H#2": "-0.18 0.93 0.33", "C#3": "-0.03 -0.03 0.05"}, "direction_of_H#2's_move": "71° from the c axis", "isotopes_in_r²SCAN": [{"change": "D in place of H at H#2", "no_value": "It then mixes with other modes, or no longer counts as local."}]}, {"r²SCAN_wavenumber_cm⁻¹": 1039, "degeneracy": 1, "lies": "9% above the host's phonon bands", "motion": "It mainly stretches Si#4–C#1.", "shares_of_its_kinetic_energy": {"C#3": 0.38, "C#1": 0.2, "H#2": 0.16, "Si#4": 0.05, "Si#6": 0.03}, "moves_for_a_longest_of_1": {"C#1": "-0.12 0.30 -0.04", "H#2": "-0.36 -0.62 -0.69", "C#3": "-0.29 -0.16 0.30", "Si#4": "0.05 -0.08 0.04", "Si#6": "0.04 0.00 -0.07", "C#7": "-0.02 -0.05 0.01"}, "changes_of_bonds_with_those_moves": {"C#1–C#3": 0.12, "C#1–Si#4": 0.4, "C#1–Si#5": -0.34}, "direction_of_C#1's_move": "82° from the c axis", "isotopes_in_r²SCAN": [{"change": "D in place of H at H#2", "no_value": "It then mixes with other modes, or no longer counts as local."}, {"change": "¹³C in place of ¹²C at C#1", "wavenumber_cm⁻¹": 1031, "shift_cm⁻¹": -8.2}, {"change": "¹³C in place of ¹²C at C#3", "wavenumber_cm⁻¹": 1023, "shift_cm⁻¹": -16.0}]}, {"r²SCAN_wavenumber_cm⁻¹": 697, "degeneracy": 1, "lies": "in the gap between the host's phonon bands, from 627 to 740 cm⁻¹", "motion": "It's mostly a motion of other atoms, with under a tenth of its kinetic energy on H#2 and C#1.", "shares_of_its_kinetic_energy": {"C#7": 0.37, "Si#5": 0.14, "C#1": 0.07, "C#3": 0.06, "Si#4": 0.04, "Si#6": 0.02}, "moves_for_a_longest_of_1": {"C#1": "-0.13 -0.16 -0.37", "H#2": "-0.10 -0.01 -0.29", "C#3": "-0.07 -0.31 -0.21", "Si#4": "0.14 -0.14 0.10", "Si#5": "-0.33 0.19 0.11", "Si#6": "0.02 0.04 0.15", "C#7": "1.00 0.03 -0.09"}, "changes_of_bonds_with_those_moves": {"C#1–Si#4": 0.32, "C#1–Si#5": 0.52}, "isotopes_in_r²SCAN": [{"change": "¹³C in place of ¹²C at C#1", "wavenumber_cm⁻¹": 696, "shift_cm⁻¹": -1.5}, {"change": "¹³C in place of ¹²C at C#7", "wavenumber_cm⁻¹": 691, "shift_cm⁻¹": -6.7}]}, {"r²SCAN_wavenumber_cm⁻¹": 679, "degeneracy": 1, "lies": "in the gap between the host's phonon bands, from 627 to 740 cm⁻¹", "shares_of_its_kinetic_energy": {"C#7": 0.28, "C#3": 0.15, "C#1": 0.12, "Si#5": 0.12, "Si#6": 0.07}, "moves_for_a_longest_of_1": {"C#1": "-0.21 -0.37 -0.49", "H#2": "-0.09 -0.10 -0.30", "C#3": "0.06 -0.65 -0.31", "Si#4": "0.07 -0.11 0.07", "Si#5": "-0.03 0.42 0.05", "Si#6": "-0.05 0.06 0.32", "C#7": "-0.94 -0.22 0.27"}, "changes_of_bonds_with_those_moves": {"C#1–C#3": -0.28, "C#1–Si#4": 0.18, "C#1–Si#5": 0.73}, "isotopes_in_r²SCAN": [{"change": "¹³C in place of ¹²C at C#1", "wavenumber_cm⁻¹": 676, "shift_cm⁻¹": -3.4}]}], "light_atoms_in_r²SCAN": [{"atom": "H#2", "neighbours_Å": {"C#1": 1.087}, "principal_axes": [{"axis": "-0.56 -0.37 0.74", "force_constant_eV/Å²": 30.8, "own_wavenumber_cm⁻¹": 2881, "quartiles_cm⁻¹": [2980, 2980, 2980]}, {"axis": "-0.82 0.14 -0.55", "force_constant_eV/Å²": 7.4, "own_wavenumber_cm⁻¹": 1413, "quartiles_cm⁻¹": [1470, 1470, 1470]}, {"axis": "-0.10 0.92 0.38", "force_constant_eV/Å²": 4.23, "own_wavenumber_cm⁻¹": 1068, "quartiles_cm⁻¹": [1090, 1090, 1090]}], "harmonic_zero_point_energy_saved_by_D_meV": 95}, {"atom": "C#1", "neighbours_Å": {"H#2": 1.087, "C#3": 1.461, "Si#4": 1.726, "Si#5": 1.84}, "principal_axes": [{"axis": "-0.79 0.52 -0.32", "force_constant_eV/Å²": 55.7, "own_wavenumber_cm⁻¹": 1124, "quartiles_cm⁻¹": [800, 1350, 1350]}, {"axis": "0.59 0.49 -0.64", "force_constant_eV/Å²": 43.3, "own_wavenumber_cm⁻¹": 990, "quartiles_cm⁻¹": [470, 550, 820]}, {"axis": "0.18 0.70 0.69", "force_constant_eV/Å²": 19.4, "own_wavenumber_cm⁻¹": 663, "quartiles_cm⁻¹": [430, 580, 800]}]}], "bonds_by_method_Å": {"C#1–H#2": {"r²SCAN": 1.087, "HSE06": 1.09, "PBEsol": 1.108, "RPBE": 1.1}}, "host_crystal": {"primitive_cell_Å": ["3.0779 0.0000 0.0000", "-1.5390 2.6655 0.0000", "0.0000 0.0000 10.0772"], "supercell_matrices": {"96 sites": [[4, 2, 0], [-2, 2, 0], [1, 2, 1]]}}, "run_times": ["r²SCAN relaxation, force constants and local modes, in VASP, in the small cell (98 atoms): 3,176 s on 16 vCPUs (AMD EPYC).", "HSE06 relaxation and displacements, in VASP, in the small cell (98 atoms): 1,531 s on 32 vCPUs (AMD EPYC).", "PBEsol relaxation and displacements, in VASP, in the small cell (98 atoms): 400 s on 16 vCPUs (AMD EPYC).", "RPBE relaxation and displacements, in VASP, in the small cell (98 atoms): 265 s on 16 vCPUs (AMD EPYC).", "r²SCAN single point at another spin, in VASP, in the small cell (98 atoms): 108 s on 16 vCPUs (AMD EPYC)."]}